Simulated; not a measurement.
{"material": "Fm-3m Cu(100) on P-3m1 PtS₂(0001)", "family": "metals on semiconductors and insulators", "design": {"substrate": "PtS2", "film": "Cu", "fit": 1}, "method": "One abrupt interface between two stoichiometric slabs in vacuum, at 0 K, with the film strained to the substrate. Indices are on the axes of each space group's standard setting. Each crystal was relaxed beforehand in r²SCAN+rVV10 in VASP. The learned potential PET-MAD ranked its faces and endings, and with D3 chose the arrangement, and but for magnetic metals and some other magnets set the film's thinning and inner displacements and each slab's far face, which DFT holds as they are. r²SCAN+rVV10 in our DFT code (PAW, 480 eV, dipole correction) relaxed up to 6 Å on each side of the interface, and the same atoms of each slab alone, for up to three pairs of endings. The values are those of the pair with the highest work of separation less the cost of its two cuts, which is the potential's less what the bare slabs gain in DFT. Band edges are those of the unstrained bulk crystals in HSE06, plus any spin–orbit shift from r²SCAN in VASP, lined up by the atoms' potentials in each slab's middle, and followed to the interface along any field there.", "check_against_measurements": {"summary": "The barriers were compared with published measurements on 249 pairs, whatever face was measured and with a pair's two barriers related by its measured gap, and were 0.45 eV off for electrons and 0.53 for holes (root mean square), with the largest misses on wide gaps. Their differences between two substrates under one metal beat predicting none, though for electrons only narrowly without the gaps of over 5 eV, but those between two metals on one substrate didn't: they were 0.44 eV off against 0.38, though 70% of those measured at 0.2 eV or more had the right sign. The works were compared with those of 62 pairs, mostly from liquid drops on ceramics or glass and then raised by 28% (the median by which the solid metals' calculated surface energies exceed their liquids' measured surface tensions), and were 0.76 J/m² too high on average, most of all on nitrides, SiC and diamond, and their differences were worse than predicting none (1.04 against 0.54 J/m²). The dipole is unchecked. Where two metals' barriers were calculated to differ by 0.65 eV or more, the measured difference was typically a third of that, so a ranking of metals is the calculation's, and may not hold in real contacts. The 25 electron barriers that were calculated at 0.6 eV or less, with 1.5 eV or more for holes, were 0.5 eV too low on average. About a fifth of the library was added after this comparison: most of its magnets, ordered alloys and semimetals, every crystal of over 24 atoms, and those with Pr, Nd or a noble gas. Eleven electron barriers with those metals, seven of them Cr's, were then 0.77 eV off, or 0.43 without Cr on BN, which was 2.2 eV too low. Three more were stopped unfinished.", "properties": {"electron barrier": {"bar": "missed, with an error in a change of substrate of 0.63 eV, against a bar of 0.40 and 1.31 for predicting no change", "least_change_taken_as_resolved": "0.65 eV"}, "hole barrier": {"bar": "missed, with an error in a change of substrate of 0.80 eV, against a bar of 0.40 and 1.71 for predicting no change", "least_change_taken_as_resolved": "0.8 eV"}}, "failed": {"a barrier's change between two metals on one substrate": "an error of 0.44 eV, against a bar of 0.40 and 0.38 for predicting no change", "work of separation": "an error in a change of 1.04 J/m², against a bar of 0.45 and 0.54 for predicting no change"}}, "warnings": ["Nothing tests how far the two crystals would react in time, or whether this interface could be grown. Other faces, endings or oxygen contents can give very different values."], "caution": "Some of these results are doubtful; see the notes after them.", "substrate": {"formula": "PtS2", "space_group": "P-3m1", "lattice_lengths_A": [3.556, 3.556, 5.094], "face": "(0001)", "cells_in_the_ending": 1, "outer_planes_before_relaxing": "S, Pt at 1.2 Å, S at 2.5 Å", "on_the_relaxed_bare_face": "each element's outermost atom lies at a depth of 0.0 Å for S and 1.2 Å for Pt", "hse06_gap_eV": 1.2, "r2scan_rvv10_gap_without_spin_orbit_coupling_eV": 0.73, "spin_orbit_coupling_included": true, "bare_ionisation_energy_eV": 5.98, "bare_electron_affinity_eV": 4.78}, "film": {"formula": "Cu", "space_group": "Fm-3m", "lattice_lengths_A": [3.569, 3.569, 3.569], "face": "(100)", "cells_in_the_ending": 1, "outer_planes_before_relaxing": "Cu, Cu at 1.8 Å", "note": "The lattice lengths are the unstrained crystal's, and the bare levels the strained film's.", "bare_work_function_eV": 4.6}, "fit": "5 cells of Cu(100) on 3 of PtS₂(0001), with [001] along [11-20], in 32.9 Å² and 80 atoms; the film is strained by +3.5% and −0.4% in the plane and −2.0% along its normal", "values": {"electron_barrier_eV": 0.5, "hole_barrier_eV": 0.7, "work_of_separation_J_per_m2": 1.4, "shortest_distance_across_A": 2.22, "interface_dipole_eV": -0.69}, "standard_errors": {}, "definitions": {"electron_barrier_eV": "The substrate's conduction edge less the Fermi level.", "hole_barrier_eV": "The Fermi level less the substrate's valence edge.", "work_of_separation_J_per_m2": "The energy to part the interface into two relaxed slabs, with the film still strained.", "shortest_distance_across_A": "The shortest distance between an atom of the substrate and one of the film.", "interface_dipole_eV": "How far joining raises the film's levels against the substrate's, from where a common vacuum level puts them."}, "search": ["the learned potential PET-MAD, with D3's dispersion, relaxed 32 placings, and has a work of separation of 1.78 J/m² for this one", "PtS₂ ends, before relaxing and in one cell of its face, in S, Pt at 1.2 Å, S at 2.5 Å"], "other_endings": [], "bonding": "shortest distance across 2.22 Å (Cu–S, the film's atom first); contacts within 1.17 times their covalent radii and 0.7 Å of both atoms' shortest: Cu–S 15.2 per nm² at 2.22–2.43 Å", "structure": {"cell_A": [[3.556, 0.0, 0.0], [-1.778, 9.239, 0.0], [0.0, 0.0, 50.4]], "symbols": "S Pt S S Pt S S Pt S S Pt S S Pt S S Pt S S Pt S S Pt S S Pt S S Pt S S Pt S S Pt S S Pt S S Pt S S Pt S Cu Cu Cu Cu Cu Cu Cu Cu Cu Cu Cu Cu Cu Cu Cu Cu Cu Cu Cu Cu Cu Cu Cu Cu Cu Cu Cu Cu Cu Cu Cu Cu Cu Cu Cu", "substrate_atoms": 45, "positions_from_the_learned_potential_A": [[1.77, 1.02, 7.6], [1.77, 9.23, 8.84], [-0.0, 2.05, 10.05], [1.78, 1.03, 12.68], [0.0, 0.0, 13.91], [-0.0, 2.05, 15.13], [1.78, 1.03, 17.78], [0.0, 0.0, 19.0], [-0.0, 2.05, 20.23], [1.78, 1.03, 22.87], [0.0, 0.0, 24.09], [-0.0, 2.05, 25.32], [1.77, 1.05, 27.97], [0.0, 0.0, 29.17], [-0.04, 2.02, 30.49], [-0.0, 4.1, 7.6], [1.77, 3.07, 8.84], [1.77, 5.13, 10.05], [-0.0, 4.11, 12.68], [1.78, 3.08, 13.91], [1.78, 5.13, 15.13], [-0.0, 4.11, 17.78], [1.78, 3.08, 19.0], [1.78, 5.13, 20.23], [-0.0, 4.11, 22.87], [1.78, 3.08, 24.09], [1.78, 5.13, 25.32], [-0.01, 4.09, 28.0], [1.76, 3.08, 29.23], [1.83, 5.16, 30.48], [1.77, 7.18, 7.6], [-0.0, 6.15, 8.84], [-0.0, 8.21, 10.05], [1.78, 7.19, 12.68], [-0.0, 6.16, 13.91], [-0.0, 8.21, 15.13], [1.78, 7.19, 17.78], [-0.0, 6.16, 19.0], [-0.0, 8.21, 20.23], [1.78, 7.19, 22.87], [-0.0, 6.16, 24.09], [-0.0, 8.21, 25.32], [1.79, 7.18, 27.94], [0.01, 6.16, 29.18], [-0.02, 8.21, 30.39], [1.05, 2.68, 42.8], [2.83, 2.68, 41.12], [1.05, 2.68, 39.37], [2.83, 2.68, 37.66], [1.04, 2.68, 35.95], [2.79, 2.69, 34.22], [1.0, 2.67, 32.49], [1.05, 6.38, 42.8], [-0.73, 6.38, 41.12], [1.05, 6.38, 39.37], [-0.72, 6.38, 37.66], [1.06, 6.38, 35.95], [-0.71, 6.39, 34.23], [1.07, 6.36, 32.48], [-0.73, 4.53, 42.8], [1.05, 4.53, 41.12], [-0.73, 4.53, 39.37], [1.05, 4.53, 37.66], [-0.74, 4.53, 35.95], [1.02, 4.51, 34.22], [-0.77, 4.54, 32.52], [2.83, 0.83, 42.8], [1.05, 0.83, 41.12], [2.83, 0.84, 39.37], [1.05, 0.83, 37.66], [2.84, 0.84, 35.94], [1.06, 0.83, 34.22], [2.84, 0.84, 32.48], [-0.73, 8.22, 42.8], [1.05, 8.22, 41.12], [-0.73, 8.23, 39.37], [1.05, 8.23, 37.66], [-0.71, 8.23, 35.95], [1.09, 8.23, 34.21], [-0.67, 8.21, 32.52]], "relaxed_positions_A": [[1.77, 1.02, 7.6], [1.77, 9.23, 8.84], [-0.0, 2.05, 10.05], [1.78, 1.03, 12.68], [0.0, 0.0, 13.91], [0.0, 2.05, 15.13], [1.78, 1.03, 17.78], [0.0, 0.0, 19.0], [0.0, 2.05, 20.23], [1.78, 1.03, 22.87], [0.0, 0.0, 24.09], [0.0, 2.05, 25.32], [1.76, 1.05, 27.95], [-0.0, -0.01, 29.13], [-0.05, 2.02, 30.5], [-0.0, 4.1, 7.6], [1.77, 3.07, 8.84], [1.77, 5.13, 10.05], [0.0, 4.11, 12.68], [1.78, 3.08, 13.91], [1.78, 5.13, 15.13], [0.0, 4.11, 17.78], [1.78, 3.08, 19.0], [1.78, 5.13, 20.23], [0.0, 4.11, 22.87], [1.78, 3.08, 24.09], [1.78, 5.13, 25.32], [-0.01, 4.09, 27.98], [1.75, 3.07, 29.2], [1.84, 5.16, 30.49], [1.77, 7.18, 7.6], [-0.0, 6.15, 8.84], [-0.0, 8.21, 10.05], [1.78, 7.19, 12.68], [0.0, 6.16, 13.91], [0.0, 8.21, 15.13], [1.78, 7.19, 17.78], [0.0, 6.16, 19.0], [0.0, 8.21, 20.23], [1.78, 7.19, 22.87], [0.0, 6.16, 24.09], [0.0, 8.21, 25.32], [1.78, 7.17, 27.91], [0.0, 6.15, 29.14], [-0.03, 8.2, 30.39], [1.05, 2.67, 42.81], [2.83, 2.67, 41.13], [1.06, 2.68, 39.38], [2.84, 2.68, 37.67], [1.04, 2.67, 35.95], [2.8, 2.69, 34.22], [1.0, 2.67, 32.49], [1.05, 6.37, 42.81], [-0.72, 6.37, 41.13], [1.06, 6.37, 39.38], [-0.72, 6.37, 37.67], [1.07, 6.37, 35.94], [-0.7, 6.38, 34.22], [1.1, 6.36, 32.47], [-0.72, 4.52, 42.81], [1.06, 4.52, 41.13], [-0.72, 4.53, 39.38], [1.06, 4.52, 37.67], [-0.73, 4.53, 35.95], [1.03, 4.51, 34.22], [-0.75, 4.53, 32.51], [2.83, 0.83, 42.81], [1.06, 0.83, 41.13], [2.83, 0.83, 39.38], [1.06, 0.83, 37.67], [2.84, 0.83, 35.94], [1.07, 0.82, 34.21], [2.83, 0.85, 32.48], [-0.72, 8.22, 42.81], [1.06, 8.22, 41.13], [-0.72, 8.22, 39.38], [1.06, 8.22, 37.67], [-0.71, 8.22, 35.95], [1.1, 8.22, 34.21], [-0.67, 8.21, 32.51]], "largest_force_eV_per_A": 0.042}, "notes_on_the_results": {"known_limit": "Against measurements of liquid metals on crystals with a gap, this method's works of separation did worse than predicting no change. They are those of ideal, clean faces, and can be many times the measured ones, above all on diamond, SiC and nitrides. "}, "run_times": ["structure search with the learned potential PET-MAD and D3 (80 atoms): 193 s on 16 vCPUs (AMD EPYC).", "r²SCAN+rVV10 potentials and edges of a bulk crystal in our DFT code (3 atoms): 4 s on 16 vCPUs (AMD EPYC).", "HSE06 band edges of a bulk crystal in our DFT code (3 atoms): 6 s on 16 vCPUs (Intel Xeon).", "r²SCAN+rVV10 relaxation of a slab in our DFT code, 3 runs (35 to 80 atoms): 42 to 217 s each on 16 vCPUs (Intel Xeon).", "r²SCAN+rVV10 single point of a slab in our DFT code, 3 runs (35 to 80 atoms): 51 to 200 s each on 16 vCPUs (Intel Xeon)."]}